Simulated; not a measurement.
{"formula": "CsAg2P6O18", "space_group": "C2/m", "property": "magnetic ground state among collinear orders", "method": {"name": "r²SCAN", "program": "dft", "known_error": "On oxides and halides that come out as metals without a U in our tests, it told rightly whether a magnet has a net moment or is an antiferromagnet in 25 of 44, and gave moments to 32 of 38 that have no magnetic order. Its competing phases and elements may have used any of our builds. Put on one zero, their energies agreed within 0.13 meV per atom in nine of ten, but about one magnetic run in fifty ended in another state."}, "notes": ["The moments are spins alone, and a site's is that within a sphere whose radius is about 0.4 of its atom's shortest bond.", "A label such as O4 counts that element's sites, in the structure's order.", "The polarisation is averaged over about 0.1 eV.", "Without a U, r²SCAN can turn an insulating oxide or halide with moments into a metal.", "r²SCAN can give a metal moments that are too large, or that the real one lacks, and can choose the wrong order."], "caution": "Some of these results are doubtful; see the notes after them.", "structure": {"cell": {"a": 12.67, "b": 13.075, "c": 5.314, "beta": 114.15}, "sites": [["Cs", "2a", 0, 0, 0], ["Ag", "4e", 0.25, 0.25, 0], ["P", "4h", 0, 0.2543, 0.5], ["P", "8j", 0.1697, 0.3871, 0.3762], ["O", "4i", 0.3784, 0, 0.6279], ["O", "8j", 0.0561, 0.3276, 0.3552], ["O", "8j", 0.0889, 0.1903, 0.7206], ["O", "8j", 0.1749, 0.3742, 0.0982], ["O", "8j", 0.2285, 0.1365, 0.3682]], "relaxed_in": "r²SCAN", "starting_structure": "a guess, made by putting other elements into another crystal's structure, and relaxing or resizing it with learned potentials"}, "values": {"magnetic_order": "ferromagnetic", "kind_of_order_is_decided_in_this_method": false, "net_moment_μB_per_formula_unit": 1.0, "magnetisation_T": 0.029, "site_moments_μB": {"Ag": 0.27, "O4": 0.05}, "spin_polarisation_at_fermi_level_percent": 100, "whole_band_gap_of_the_insulating_spin_eV": 0.79, "list_of_orders": [{"order": "spins opposed in all of the Ag–Ag pairs at 5.31 Å, all at 6.34 Å and all at 6.54 Å", "energy_meV_per_magnetic_atom": -4.8}, {"order": "spins opposed in none of the Ag–Ag pairs at 5.31 Å, none at 6.34 Å and all at 6.54 Å", "energy_meV_per_magnetic_atom": -0.4}, {"order": "parallel spins", "energy_meV_per_magnetic_atom": 0}, {"order": "spins opposed in all of the Ag–Ag pairs at 5.31 Å, all at 6.34 Å and none at 6.54 Å", "energy_meV_per_magnetic_atom": 0.1}]}, "ground_state": {"method": "r²SCAN", "program": "dft", "energy_above_hull_meV_per_atom": 0}, "notes_on_the_results": {"notes": ["By their coarse meshes of k-points, the list's energies can be several meV off.", "The magnetic order is undecided, since the lowest states are too close to rank with confidence. One of them has opposed spins and no net moment, and the values are for another.", "This is the lowest state found from 12 collinear starts. The list's distances and energies, per Ag, are from rougher runs with fewer k-points, on the structure relaxed from parallel spins. With the full k-points, and relaxed only where that promised a gain, the best other state lies 0.3 meV per Ag higher. The list leaves out further states, from +4.1 up.", "It is a half-metal, with its gap in the minority spin."]}}